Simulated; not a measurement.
{"formula": "La4Pt3Au5", "space_group": "Pm", "property": "plasma frequency and Fermi velocity", "method": {"name": "r²SCAN", "program": "The DFT code and BoltzTraP2 26.3.1", "known_error": "In our tests on 28 metals, its plasma frequencies missed the measured ones by 13% in the median and were mostly too high, most of all in the magnets Fe and FeSn, at 1.7 and 2.6 times the measured."}, "notes": ["BoltzTraP2 interpolated the bands from 544 irreducible k-points. The sums over the Fermi surface are at 300 K, without spin–orbit coupling. The plasma frequency is Drude's, unscreened. All electrons are taken to have one mean free path λ, which isn't calculated. Correlations that make electrons heavier are left out."], "values": {"plasma_frequency_eV": 3.1, "rms_fermi_velocity_1e5_m_per_s": 4.36, "resistivity_times_mean_free_path_1e-16_ohm_m2": 23.8, "lowest_plasma_frequency_eV": 2.79, "highest_plasma_frequency_eV": 3.43, "resistivity_times_mean_free_path_along_best_axis_1e-16_ohm_m2": 19.3, "resistivity_times_mean_free_path_along_worst_axis_1e-16_ohm_m2": 30.2}, "structure": {"cell": {"a": 7.454, "b": 4.183, "c": 8.835, "beta": 89.83}, "sites": [["La", "1a", 0, 0, 0], ["La", "1a", 0.483, 0, 0.8805], ["La", "1b", 0.1122, 0.5, 0.3816], ["La", "1b", 0.6076, 0.5, 0.48], ["Pt", "1a", 0.3244, 0, 0.5604], ["Pt", "1a", 0.8238, 0, 0.3073], ["Pt", "1b", 0.2823, 0.5, 0.0621], ["Au", "1a", 0.4196, 0, 0.2479], ["Au", "1a", 0.9233, 0, 0.6181], ["Au", "1b", 0.1877, 0.5, 0.7503], ["Au", "1b", 0.6848, 0.5, 0.1164], ["Au", "1b", 0.7865, 0.5, 0.8022]], "relaxed_in": "r²SCAN", "starting_structure": "a guess, made by putting other elements into another crystal's structure, and relaxing or resizing it with learned potentials"}, "ground_state": {"method": "r²SCAN", "program": "dft", "energy_above_hull_meV_per_atom": 1, "magnetic_order": "none"}, "notes_on_the_results": {"notes": ["The plasma frequency is 3.43 eV along b, 3.05 at 12° from the normal to the ab plane and 2.79 at 12° from a, with a root mean square of 3.10. On their own k-mesh, these sums have 0.45 states per eV and atom at the Fermi level.", "The resistivity times λ is 19.3 × 10⁻¹⁶ Ω m² along b, 24.3 at 10° from the normal to the ab plane and 30.2 at 10° from a, with a harmonic mean of 23.8."]}, "run_times": {"this_property": ["r²SCAN single point with band energies, 5 runs (12 atoms, 168 k-points): from 32 s (bands at 80 k-points) to 70 s (bands at 320 k-points) on 16 vCPUs (AMD EPYC), summing to 4.7 min.", "BoltzTraP2, band interpolation and Boltzmann transport, 3 runs (12 atoms, 7 bands): from 3 s (80 irreducible k-points) to 4 s (544 irreducible k-points) on 4 vCPUs (Intel Xeon), summing to 10 s.", "Together these used 76 vCPU-minutes."]}}